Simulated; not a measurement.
{"material": "Pnma PtSi(101) on F-43m BP(110)", "family": "metals on semiconductors and insulators", "design": {"substrate": "BP", "film": "PtSi", "fit": 1}, "method": "One abrupt interface between two stoichiometric slabs in vacuum, at 0 K, with the film strained to the substrate. Indices are on the axes of each space group's standard setting. Each crystal was relaxed beforehand in r²SCAN+rVV10 in VASP. The learned potential PET-MAD ranked its faces and endings, and with D3 chose the arrangement, and but for magnetic metals and some other magnets set the film's thinning and inner displacements and each slab's far face, which DFT holds as they are. r²SCAN+rVV10 in our DFT code (PAW, 480 eV, dipole correction) relaxed up to 6 Å on each side of the interface, and the same atoms of each slab alone, for up to three pairs of endings. The values are those of the pair with the highest work of separation less the cost of its two cuts, which is the potential's less what the bare slabs gain in DFT. Band edges are those of the unstrained bulk crystals in HSE06, plus any spin–orbit shift from r²SCAN in VASP, lined up by the atoms' potentials in each slab's middle, and followed to the interface along any field there.", "check_against_measurements": {"summary": "The barriers were compared with published measurements on 249 pairs, whatever face was measured and with a pair's two barriers related by its measured gap, and were 0.45 eV off for electrons and 0.53 for holes (root mean square), with the largest misses on wide gaps. Their differences between two substrates under one metal beat predicting none, though for electrons only narrowly without the gaps of over 5 eV, but those between two metals on one substrate didn't: they were 0.44 eV off against 0.38, though 70% of those measured at 0.2 eV or more had the right sign. The works were compared with those of 62 pairs, mostly from liquid drops on ceramics or glass and then raised by 28% (the median by which the solid metals' calculated surface energies exceed their liquids' measured surface tensions), and were 0.76 J/m² too high on average, most of all on nitrides, SiC and diamond, and their differences were worse than predicting none (1.04 against 0.54 J/m²). The dipole is unchecked. Where two metals' barriers were calculated to differ by 0.65 eV or more, the measured difference was typically a third of that, so a ranking of metals is the calculation's, and may not hold in real contacts. The 25 electron barriers that were calculated at 0.6 eV or less, with 1.5 eV or more for holes, were 0.5 eV too low on average. About a fifth of the library was added after this comparison: most of its magnets, ordered alloys and semimetals, every crystal of over 24 atoms, and those with Pr, Nd or a noble gas. Eleven electron barriers with those metals, seven of them Cr's, were then 0.77 eV off, or 0.43 without Cr on BN, which was 2.2 eV too low. Three more were stopped unfinished.", "properties": {"electron barrier": {"bar": "missed, with an error in a change of substrate of 0.63 eV, against a bar of 0.40 and 1.31 for predicting no change", "least_change_taken_as_resolved": "0.65 eV"}, "hole barrier": {"bar": "missed, with an error in a change of substrate of 0.80 eV, against a bar of 0.40 and 1.71 for predicting no change", "least_change_taken_as_resolved": "0.8 eV"}}, "failed": {"a barrier's change between two metals on one substrate": "an error of 0.44 eV, against a bar of 0.40 and 0.38 for predicting no change", "work of separation": "an error in a change of 1.04 J/m², against a bar of 0.45 and 0.54 for predicting no change"}}, "known_limit": "Against measurements of liquid metals on crystals with a gap, this method's works of separation did worse than predicting no change. They are those of ideal, clean faces, and can be many times the measured ones, above all on diamond, SiC and nitrides. Our DFT code often warns that a k-mesh, which is shifted off Γ, lacks the crystal's symmetry. For 107 bulk crystals with that warning, the HSE06 gaps were within 0.1 eV of VASP's. Its effect on the slabs is untested.", "warnings": ["Nothing tests how far the two crystals would react in time, or whether this interface could be grown. Other faces, endings or oxygen contents can give very different values."], "caution": "Some of these results are doubtful; see the notes after them.", "substrate": {"formula": "BP", "space_group": "F-43m", "lattice_lengths_A": [4.527, 4.527, 4.527], "face": "(110)", "cells_in_the_ending": 1, "outer_planes_before_relaxing": "BP, BP at 1.6 Å", "on_the_relaxed_bare_face": "each element's outermost atom lies at a depth of 0.0 Å for P and 0.5 Å for B", "hse06_gap_eV": 1.95, "r2scan_rvv10_gap_without_spin_orbit_coupling_eV": 1.38, "spin_orbit_coupling_included": false, "bare_ionisation_energy_eV": 6.09, "bare_electron_affinity_eV": 4.14}, "film": {"formula": "PtSi", "space_group": "Pnma", "lattice_lengths_A": [5.611, 3.606, 5.932], "face": "(101)", "cells_in_the_ending": 1, "outer_planes_before_relaxing": "Pt₂Si, Si at 0.9 Å, Si at 1.7 Å, Pt₂Si at 2.5 Å", "on_the_relaxed_bare_face": "each element's outermost atom lies at a depth of 0.0 Å for Si and 0.3 Å for Pt", "note": "The lattice lengths are the unstrained crystal's, and the bare levels the strained film's.", "bare_work_function_eV": 5.12}, "fit": "3 cells of PtSi(101) on 6 of BP(110), with [1-1-1] along [001], in 86.9 Å² and 240 atoms; the film is strained by +1.5% and −3.0% in the plane and +1.0% along its normal", "values": {"electron_barrier_eV": 1.13, "hole_barrier_eV": 0.82, "work_of_separation_J_per_m2": 1.93, "shortest_distance_across_A": 2.04, "interface_dipole_eV": -0.15}, "standard_errors": {}, "definitions": {"electron_barrier_eV": "The substrate's conduction edge less the Fermi level.", "hole_barrier_eV": "The Fermi level less the substrate's valence edge.", "work_of_separation_J_per_m2": "The energy to part the interface into two relaxed slabs, with the film still strained.", "shortest_distance_across_A": "The shortest distance between an atom of the substrate and one of the film.", "interface_dipole_eV": "How far joining raises the film's levels against the substrate's, from where a common vacuum level puts them."}, "search": ["the learned potential PET-MAD, with D3's dispersion, relaxed 32 placings, and has a work of separation of 2.04 J/m² for this one", "BP ends, before relaxing and in one cell of its face, in BP, BP at 1.6 Å", "PtSi ends, before relaxing and in one cell of its face, in Pt₂Si, Si at 0.9 Å, Si at 1.7 Å, Pt₂Si at 2.5 Å"], "other_endings": [], "bonding": "shortest distance across 2.04 Å (Si–B, the film's atom first); contacts within 1.17 times their covalent radii and 0.7 Å of both atoms' shortest: Si–B 2.3 per nm² at 2.04–2.25 Å, Pt–B 3.5 per nm² at 2.19–2.47 Å, Pt–P 6.9 per nm² at 2.32–2.80 Å, Si–P 2.3 per nm² at 2.34–2.42 Å", "structure": {"cell_A": [[0.0, 9.054, 0.0], [-9.603, -4.527, 0.0], [0.0, 0.0, 48.0]], "symbols": "B P B P B P B P B P B P B P B P B P B P B P B P B P B P B P B P B P B P B P B P B P B P B P B P B P B P B P B P B P B P B P B P B P B P B P B P B P B P B P B P B P B P B P B P B P B P B P B P B P B P B P B P B P B P B P B P B P B P B P B P B P B P B P B P B P B P B P B P B P B P B P B P B P B P B P B P B P B P B P B P B P B P B P B P Pt Pt Si Si Si Si Pt Pt Pt Pt Si Si Si Si Pt Pt Pt Pt Si Si Si Si Pt Pt Pt Pt Si Si Si Si Pt Pt Pt Pt Si Si Si Si Pt Pt Pt Pt Si Si Si Si Pt Pt Pt Pt Si Si Si Si Pt Pt Pt Pt Si Si Si Si Pt Pt Pt Pt Si Si Si Si Pt Pt", "substrate_atoms": 168, "positions_from_the_learned_potential_A": [[-4.8, 2.03, 7.66], [-6.4, 1.09, 7.19], [-6.4, 0.0, 8.91], [-4.8, 3.43, 8.93], [-4.8, 2.26, 10.55], [-6.4, 1.13, 10.53], [-6.4, 0.0, 12.14], [-4.8, 3.4, 12.14], [-4.8, 2.26, 13.74], [-6.4, 1.13, 13.74], [-6.4, 0.0, 15.34], [-4.8, 3.4, 15.34], [-4.8, 2.26, 16.94], [-6.4, 1.13, 16.94], [-6.4, 0.0, 18.54], [-4.8, 3.4, 18.54], [-4.8, 2.26, 20.14], [-6.4, 1.13, 20.14], [-6.4, 0.0, 21.74], [-4.8, 3.4, 21.74], [-4.81, 2.26, 23.34], [-6.41, 1.13, 23.35], [-6.4, 0.0, 24.95], [-4.81, 3.4, 24.94], [-4.82, 2.31, 26.57], [-6.41, 1.15, 26.55], [-6.5, 0.14, 28.2], [-4.73, 3.54, 28.16], [-4.8, 6.56, 7.66], [-6.4, 5.61, 7.19], [-6.4, 4.53, 8.91], [-4.8, -1.1, 8.93], [-4.8, 6.79, 10.55], [-6.4, 5.66, 10.53], [-6.4, 4.53, 12.14], [-4.8, -1.13, 12.14], [-4.8, -2.26, 13.74], [-6.4, 5.66, 13.74], [-6.4, 4.53, 15.34], [-4.8, -1.13, 15.34], [-4.8, -2.26, 16.94], [-6.4, 5.66, 16.94], [-6.4, 4.53, 18.54], [-4.8, -1.13, 18.54], [-4.8, -2.26, 20.14], [-6.4, 5.66, 20.14], [-6.4, 4.53, 21.74], [-4.8, -1.13, 21.74], [-4.8, -2.26, 23.34], [-6.4, 5.66, 23.35], [-6.41, 4.53, 24.97], [-4.82, -1.13, 24.95], [-4.82, -2.24, 26.58], [-6.42, 5.67, 26.59], [-6.46, 4.55, 28.18], [-4.86, -0.98, 28.19], [-1.6, 2.03, 7.66], [-3.2, 1.09, 7.19], [-3.2, 0.0, 8.91], [-1.6, 3.43, 8.93], [-1.6, 2.26, 10.55], [-3.2, 1.13, 10.53], [-3.2, 0.0, 12.14], [-1.6, 3.4, 12.14], [-1.6, 2.26, 13.74], [-3.2, 1.13, 13.74], [-3.2, 0.0, 15.34], [-1.6, 3.4, 15.34], [-1.6, 2.26, 16.94], [-3.2, 1.13, 16.94], [-3.2, 0.0, 18.54], [-1.6, 3.4, 18.54], [-1.6, 2.26, 20.14], [-3.2, 1.13, 20.14], [-3.2, 0.0, 21.74], [-1.6, 3.4, 21.74], [-1.6, 2.26, 23.34], [-3.21, 1.14, 23.33], [-3.21, -0.0, 24.92], [-1.6, 3.39, 24.94], [-1.58, 2.22, 26.52], [-3.21, 1.2, 26.52], [-3.23, -0.14, 27.79], [-1.63, 3.38, 28.08], [-1.6, 6.56, 7.66], [-3.2, 5.61, 7.19], [-3.2, 4.53, 8.91], [-1.6, 7.95, 8.93], [-1.6, 6.79, 10.55], [-3.2, 5.66, 10.53], [-3.2, 4.53, 12.14], [-1.6, 7.92, 12.14], [-1.6, 6.79, 13.74], [-3.2, 5.66, 13.74], [-3.2, 4.53, 15.34], [-1.6, 7.92, 15.34], [-1.6, 6.79, 16.94], [-3.2, 5.66, 16.94], [-3.2, 4.53, 18.54], [-1.6, 7.92, 18.54], [-1.6, 6.79, 20.14], [-3.2, 5.66, 20.14], [-3.2, 4.53, 21.74], [-1.6, 7.92, 21.74], [-1.6, 6.79, 23.32], [-3.2, 5.66, 23.32], [-3.21, 4.52, 24.89], [-1.59, 7.93, 24.9], [-1.58, 6.74, 26.41], [-3.21, 5.69, 26.44], [-3.14, 4.62, 28.0], [-1.7, 7.81, 28.06], [-8.0, -2.5, 7.66], [-9.6, -3.44, 7.19], [-9.6, -4.52, 8.91], [-8.0, -1.1, 8.93], [-8.0, -2.26, 10.55], [-9.6, -3.4, 10.53], [0.0, 0.0, 12.14], [-8.0, -1.13, 12.14], [-8.0, -2.26, 13.74], [0.0, 1.13, 13.74], [0.0, 0.0, 15.34], [-8.0, -1.13, 15.34], [-8.0, -2.26, 16.94], [0.0, 1.13, 16.94], [0.0, 0.0, 18.54], [-8.0, -1.13, 18.54], [-8.0, -2.26, 20.14], [0.0, 1.13, 20.14], [0.0, 0.0, 21.74], [-8.0, -1.13, 21.74], [-8.0, -2.26, 23.34], [-9.6, -3.39, 23.35], [-9.6, 4.53, 24.94], [-8.0, -1.15, 24.96], [-8.0, -2.28, 26.56], [-9.6, -3.44, 26.6], [-0.03, 8.89, 28.15], [-7.96, -1.18, 28.19], [-8.0, 2.03, 7.66], [-9.6, 1.09, 7.19], [-9.6, 0.0, 8.91], [-8.0, 3.43, 8.93], [-8.0, 2.26, 10.55], [-9.6, 1.13, 10.53], [0.0, 4.53, 12.14], [-8.0, 3.4, 12.14], [-8.0, 2.26, 13.74], [0.0, 5.66, 13.74], [0.0, 4.53, 15.34], [-8.0, 3.4, 15.34], [-8.0, 2.26, 16.94], [0.0, 5.66, 16.94], [0.0, 4.53, 18.54], [-8.0, 3.4, 18.54], [-8.0, 2.26, 20.14], [0.0, 5.66, 20.14], [0.0, 4.53, 21.74], [-8.0, 3.4, 21.74], [-8.0, 2.26, 23.33], [-9.6, 1.13, 23.35], [-9.6, -0.02, 24.95], [-8.01, 3.4, 24.93], [-8.0, 2.23, 26.49], [-9.59, 1.09, 26.58], [-0.02, 4.4, 28.14], [-7.97, 3.29, 28.1], [-0.81, 8.14, 40.72], [-0.82, 3.68, 40.68], [-8.12, 2.9, 40.81], [-9.51, -3.04, 40.16], [-2.29, 2.66, 39.21], [-0.45, 7.34, 38.57], [-1.39, 0.53, 38.3], [-7.79, 2.12, 38.26], [-2.29, 2.76, 36.76], [-8.67, 4.32, 36.69], [-0.02, 2.0, 36.55], [-7.78, 2.12, 35.88], [-0.54, 7.81, 35.08], [-1.89, 1.88, 34.38], [-9.27, 1.08, 34.24], [-9.21, -3.37, 34.19], [-0.51, 7.84, 32.69], [-0.6, 3.26, 32.57], [-7.78, 2.57, 32.36], [-9.15, -3.3, 31.7], [-1.99, 2.38, 30.17], [-9.48, 2.5, 30.45], [-0.9, 0.15, 30.16], [-7.23, 1.82, 29.91], [-4.01, 6.63, 40.72], [-4.02, 2.17, 40.68], [-1.72, 5.92, 40.81], [-3.11, -0.02, 40.16], [-5.49, 1.15, 39.21], [-3.65, 5.83, 38.57], [-4.59, -0.98, 38.3], [-1.39, 5.13, 38.26], [-5.49, 1.25, 36.76], [-2.27, 7.34, 36.69], [-3.22, 0.49, 36.55], [-1.37, 5.14, 35.88], [-3.74, 6.3, 35.08], [-5.1, 0.37, 34.44], [-2.83, 4.08, 34.25], [-2.8, -0.41, 34.24], [-3.75, 6.26, 32.75], [-3.77, 1.68, 32.74], [-1.52, 5.57, 32.41], [-2.72, -0.36, 31.78], [-5.2, 0.63, 30.94], [-2.64, 6.02, 29.39], [-4.23, -1.54, 30.36], [-0.68, 4.87, 30.25], [-7.21, 5.12, 40.72], [-7.22, 0.66, 40.68], [-4.92, 4.41, 40.81], [-6.31, -1.53, 40.16], [-8.69, -0.36, 39.21], [-6.85, 4.32, 38.57], [-7.79, -2.49, 38.3], [-4.59, 3.63, 38.26], [-8.69, -0.26, 36.76], [-5.47, 5.83, 36.69], [-6.42, -1.02, 36.55], [-4.57, 3.63, 35.88], [-6.94, 4.79, 35.08], [-8.34, -1.12, 34.41], [-6.06, 2.62, 34.25], [-6.07, -1.9, 34.25], [-6.93, 4.89, 32.62], [-6.95, 0.34, 32.64], [-4.58, 4.0, 32.36], [-6.0, -1.89, 31.83], [-8.33, -0.81, 31.04], [-6.38, 4.05, 30.34], [-7.38, -2.77, 30.0], [-4.37, 2.76, 30.3]], "relaxed_positions_A": [[-4.8, 2.03, 7.66], [-6.4, 1.09, 7.19], [-6.4, 0.0, 8.91], [-4.8, 3.43, 8.93], [-4.8, 2.26, 10.55], [-6.4, 1.13, 10.53], [-6.4, 0.0, 12.14], [-4.8, 3.4, 12.14], [-4.8, 2.26, 13.74], [-6.4, 1.13, 13.74], [-6.4, 0.0, 15.34], [-4.8, 3.4, 15.34], [-4.8, 2.26, 16.94], [-6.4, 1.13, 16.94], [-6.4, 0.0, 18.54], [-4.8, 3.4, 18.54], [-4.8, 2.26, 20.14], [-6.4, 1.13, 20.14], [-6.4, 0.0, 21.74], [-4.8, 3.4, 21.74], [-4.81, 2.26, 23.35], [-6.41, 1.13, 23.35], [-6.4, 0.0, 24.96], [-4.81, 3.4, 24.95], [-4.81, 2.31, 26.59], [-6.41, 1.15, 26.56], [-6.51, 0.13, 28.22], [-4.73, 3.55, 28.17], [-4.8, 6.56, 7.66], [-6.4, 5.61, 7.19], [-6.4, 4.53, 8.91], [-4.8, -1.1, 8.93], [-4.8, 6.79, 10.55], [-6.4, 5.66, 10.53], [-6.4, 4.53, 12.14], [-4.8, -1.13, 12.14], [-4.8, -2.26, 13.74], [-6.4, 5.66, 13.74], [-6.4, 4.53, 15.34], [-4.8, -1.13, 15.34], [-4.8, -2.26, 16.94], [-6.4, 5.66, 16.94], [-6.4, 4.53, 18.54], [-4.8, -1.13, 18.54], [-4.8, -2.26, 20.14], [-6.4, 5.66, 20.14], [-6.4, 4.53, 21.74], [-4.8, -1.13, 21.74], [-4.8, -2.26, 23.35], [-6.4, 5.66, 23.36], [-6.4, 4.53, 24.97], [-4.82, -1.13, 24.96], [-4.83, -2.24, 26.58], [-6.42, 5.67, 26.6], [-6.46, 4.53, 28.19], [-4.88, -0.99, 28.2], [-1.6, 2.03, 7.66], [-3.2, 1.09, 7.19], [-3.2, 0.0, 8.91], [-1.6, 3.43, 8.93], [-1.6, 2.26, 10.55], [-3.2, 1.13, 10.53], [-3.2, 0.0, 12.14], [-1.6, 3.4, 12.14], [-1.6, 2.26, 13.74], [-3.2, 1.13, 13.74], [-3.2, 0.0, 15.34], [-1.6, 3.4, 15.34], [-1.6, 2.26, 16.94], [-3.2, 1.13, 16.94], [-3.2, 0.0, 18.54], [-1.6, 3.4, 18.54], [-1.6, 2.26, 20.14], [-3.2, 1.13, 20.14], [-3.2, 0.0, 21.74], [-1.6, 3.4, 21.74], [-1.6, 2.26, 23.34], [-3.21, 1.13, 23.34], [-3.21, -0.01, 24.93], [-1.59, 3.39, 24.94], [-1.58, 2.22, 26.52], [-3.21, 1.2, 26.52], [-3.24, -0.15, 27.81], [-1.63, 3.39, 28.08], [-1.6, 6.56, 7.66], [-3.2, 5.61, 7.19], [-3.2, 4.53, 8.91], [-1.6, 7.95, 8.93], [-1.6, 6.79, 10.55], [-3.2, 5.66, 10.53], [-3.2, 4.53, 12.14], [-1.6, 7.92, 12.14], [-1.6, 6.79, 13.74], [-3.2, 5.66, 13.74], [-3.2, 4.53, 15.34], [-1.6, 7.92, 15.34], [-1.6, 6.79, 16.94], [-3.2, 5.66, 16.94], [-3.2, 4.53, 18.54], [-1.6, 7.92, 18.54], [-1.6, 6.79, 20.14], [-3.2, 5.66, 20.14], [-3.2, 4.53, 21.74], [-1.6, 7.92, 21.74], [-1.6, 6.79, 23.33], [-3.2, 5.66, 23.33], [-3.21, 4.52, 24.9], [-1.58, 7.93, 24.91], [-1.58, 6.73, 26.42], [-3.21, 5.69, 26.45], [-3.14, 4.63, 28.02], [-1.73, 7.78, 28.08], [-8.0, -2.5, 7.66], [-9.6, -3.44, 7.19], [-9.6, -4.52, 8.91], [-8.0, -1.1, 8.93], [-8.0, -2.26, 10.55], [-9.6, -3.4, 10.53], [0.0, 0.0, 12.14], [-8.0, -1.13, 12.14], [-8.0, -2.26, 13.74], [0.0, 1.13, 13.74], [0.0, 0.0, 15.34], [-8.0, -1.13, 15.34], [-8.0, -2.26, 16.94], [0.0, 1.13, 16.94], [0.0, 0.0, 18.54], [-8.0, -1.13, 18.54], [-8.0, -2.26, 20.14], [0.0, 1.13, 20.14], [0.0, 0.0, 21.74], [-8.0, -1.13, 21.74], [-8.0, -2.26, 23.35], [-9.6, -3.39, 23.35], [-9.59, 4.53, 24.96], [-8.0, -1.15, 24.97], [-8.01, -2.29, 26.57], [-9.6, -3.46, 26.63], [-0.01, 8.85, 28.2], [-7.96, -1.2, 28.21], [-8.0, 2.03, 7.66], [-9.6, 1.09, 7.19], [-9.6, 0.0, 8.91], [-8.0, 3.43, 8.93], [-8.0, 2.26, 10.55], [-9.6, 1.13, 10.53], [0.0, 4.53, 12.14], [-8.0, 3.4, 12.14], [-8.0, 2.26, 13.74], [0.0, 5.66, 13.74], [0.0, 4.53, 15.34], [-8.0, 3.4, 15.34], [-8.0, 2.26, 16.94], [0.0, 5.66, 16.94], [0.0, 4.53, 18.54], [-8.0, 3.4, 18.54], [-8.0, 2.26, 20.14], [0.0, 5.66, 20.14], [0.0, 4.53, 21.74], [-8.0, 3.4, 21.74], [-8.0, 2.26, 23.34], [-9.6, 1.13, 23.35], [-9.6, -0.02, 24.95], [-8.01, 3.39, 24.94], [-8.0, 2.22, 26.49], [-9.58, 1.08, 26.59], [-0.0, 4.38, 28.16], [-7.96, 3.25, 28.13], [-0.8, 8.21, 40.74], [-0.81, 3.75, 40.7], [-8.11, 2.97, 40.83], [-9.51, -2.97, 40.17], [-2.28, 2.73, 39.23], [-0.45, 7.41, 38.59], [-1.39, 0.6, 38.32], [-7.79, 2.18, 38.28], [-2.29, 2.83, 36.78], [-8.66, 4.38, 36.71], [-0.02, 2.07, 36.57], [-7.77, 2.19, 35.9], [-0.53, 7.88, 35.09], [-1.9, 1.92, 34.41], [-9.24, 1.14, 34.27], [-9.24, -3.36, 34.2], [-0.53, 7.84, 32.7], [-0.53, 3.31, 32.62], [-7.79, 2.6, 32.42], [-9.16, -3.27, 31.73], [-2.03, 2.27, 30.09], [-9.44, 2.48, 30.48], [-0.86, 0.13, 30.19], [-7.21, 1.74, 29.95], [-4.0, 6.7, 40.74], [-4.01, 2.24, 40.7], [-1.71, 5.99, 40.83], [-3.11, 0.05, 40.17], [-5.48, 1.22, 39.23], [-3.65, 5.9, 38.59], [-4.59, -0.91, 38.32], [-1.39, 5.2, 38.28], [-5.49, 1.32, 36.78], [-2.26, 7.4, 36.71], [-3.22, 0.56, 36.57], [-1.37, 5.2, 35.9], [-3.73, 6.37, 35.09], [-5.1, 0.41, 34.46], [-2.82, 4.12, 34.27], [-2.79, -0.38, 34.27], [-3.73, 6.27, 32.76], [-3.79, 1.71, 32.78], [-1.51, 5.56, 32.42], [-2.74, -0.34, 31.82], [-5.18, 0.62, 30.97], [-2.64, 6.0, 29.45], [-4.23, -1.53, 30.37], [-0.69, 4.87, 30.26], [-7.2, 5.19, 40.74], [-7.21, 0.73, 40.7], [-4.91, 4.48, 40.83], [-6.31, -1.46, 40.17], [-8.69, -0.29, 39.23], [-6.85, 4.39, 38.59], [-7.79, -2.42, 38.32], [-4.59, 3.69, 38.28], [-8.69, -0.19, 36.78], [-5.46, 5.89, 36.71], [-6.42, -0.95, 36.57], [-4.57, 3.69, 35.9], [-6.94, 4.86, 35.09], [-8.34, -1.08, 34.44], [-6.05, 2.68, 34.26], [-6.07, -1.87, 34.26], [-6.94, 4.92, 32.64], [-6.94, 0.37, 32.68], [-4.57, 4.04, 32.34], [-5.99, -1.85, 31.85], [-8.31, -0.74, 31.02], [-6.36, 4.05, 30.4], [-7.39, -2.76, 30.06], [-4.35, 2.74, 30.31]], "largest_force_eV_per_A": 0.022}, "notes_on_the_results": {"warnings": ["Alone, the slab of BP has states deep in its gap, as a face that isn't fully reconstructed does. Its bare levels, the dipole and the work may therefore be far from a real surface's, and so may the line-up where the crystals hardly bond.", "The joined cell has rearranged, moving an atom of Si in PtSi by 1.3 Å, and another search could end elsewhere.", "The crystals have begun to react or mix, and the values include that. These atoms have lost at least half of their shortest bonds to their own crystal, and are bonded to the other: 1 Si of PtSi (from Pt to B)."]}, "run_times": ["structure search with the learned potential PET-MAD and D3 (240 atoms): 638 s on 16 vCPUs (AMD EPYC).", "r²SCAN+rVV10 potentials and edges of a bulk crystal in our DFT code (2 atoms): 6 s on 16 vCPUs (Intel Xeon).", "HSE06 band edges of a bulk crystal in our DFT code (2 atoms): 7 s on 16 vCPUs (Intel Xeon).", "r²SCAN+rVV10 relaxation of a slab in our DFT code, 3 runs (72 to 240 atoms): 72 to 416 s each on 16 vCPUs (AMD EPYC).", "r²SCAN+rVV10 single point of a slab in our DFT code, 3 runs (72 to 240 atoms): 99 to 381 s each on 16 vCPUs (AMD EPYC, Intel Xeon)."]}